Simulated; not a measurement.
{"what": "One Ar atom of 25 eV hits bare Si(100), with buckled dimers (p(2×2)), after adding 16.9 F per nm², along the normal, as an ion from a plasma would", "aimed_at": "a point 0.1 Å from the highest Si atom", "series": "Other records change one of the energy, the projectile, the angle, the aim and the surface.", "method": "Born–Oppenheimer dynamics on r²SCAN forces from plane-wave PAW DFT in VASP, at a cutoff of 400 eV, with the PAW files Si_GW, H_GW, F_GW_new and Ar_GW, the Γ point, Gaussian smearing of 0.08 eV and no dipole correction. Our script moved the atoms by velocity Verlet, with a varying time step. The slab was relaxed in r²SCAN, to forces of 0.04 eV/Å, and starts at rest, with no thermal or zero-point motion. The Ar arrives as a neutral atom with 25 eV far from the surface, and stands for an ion that has been neutralised on its way in. The atoms at the slab's back are on weak springs, with friction and a mass of at least 16 daltons, so that they take up the shock as a deep solid would. Atoms over 6.1 Å to the side of the first contact have a weaker friction, which takes up what would have spread sideways, unless the projectile has touched them or they're off their sites. Spin-polarised states are tried as atoms come loose. They're also tried every 70 steps while a bond is broken. From 234 fs on, up to 32 more trials come every four steps while a recoil of B, C, N, O, S, Se, Mo or W that has been torn from its bonds has no moment, or has come back with a high spin (when a lower one is tried), and up to 20 of them every ten steps while a bond is broken and there's no spin. A torn recoil counts as loose. If a trial's state is lower, and the atom or group that gains the moment is loose, that gets the difference back as motion, having been pulled back by too high a state. Otherwise the difference is lost. Whatever comes clear of the slab is taken out of the cell, and its energy is corrected for the rest of its way by calculating it and the slab apart. The run ends 60 fs after the last atom had 1 eV or was on its way out, or at a limit of time or steps. It goes on for up to 510 fs after the hardest collision while a halogen, or a projectile heavier than He, is driven in and most of the energy is potential, since it may then rebound. If a bond has changed, an atom other than H is over 2 Å from its place, or the slab has gained or lost an atom, it's then relaxed with its back held, which is a sudden quench.", "surface": "The slab was cut from the bulk crystal, with 7 atomic layers and an H-capped back. The lowest 2 layers and their H are held. The p(2×2) buckling stands in for the real face's closely related c(4×2). The modified layer is the lowest of 14,269 structures that a search on learned potentials tried, of which r²SCAN+rVV10 in our DFT code relaxed and ranked the best. It needn't be the form that a plasma leaves. For this impact it was repeated sideways, to 2 times the area. The cell is Si₁₁₂F₄₀H₃₂, over 236 Å², and 10.7 Å thick. Here only 64 atoms count as its back, and the rest are free. Before the impact, as judged by distance, 40 of the cell's 40 F atoms are already bonded to the host (as 8 SiF₂ and 8 SiF₃).", "known_errors": "This is one trajectory, and no yield or mean. The first collision changes smoothly with the aim and the energy, but what leaves and what damage stays can change wholly with a shift of a few tenths of an Å, as a real surface's vibrations would bring. The surface is undamaged, where one under a plasma is soon disordered. The electrons stay in their ground state, so an ion's neutralisation energy and any heating of the electrons are left out. The usual cells' sizes and frictions were tested with the learned potential NEP89 and a ZBL repulsion, on 780 impacts of Ar at 25 to 75 eV on 13 surfaces, against cells of about 800 to 1,500 atoms, which for the amorphous ones were wider but no deeper. The projectile's fate was the same in 97%, and the energy that it kept differed by a mean 0.4% of the impact's. Where either cell lost an atom off its top, both lost as many in about 70%. The counts of broken bonds differed by 28% of their mean. This sort of impact hasn't been checked against measurements.", "doubts": ["Some of these results are doubtful; see the notes after them."], "depths": "Depths count down from the host's top, which is the highest atom of its own elements in the slab at rest, outside any loose molecule, and are negative above that. Bonds are judged by distance.", "first_atoms_near_the_line_of_flight_in_r²SCAN": [{"atom": "F", "depth_Å": -0.67, "off_the_line_by_Å": 1.43, "bonded_to": "1 Si", "its_shortest_bond_Å": 1.58, "Bader_charge_e": -0.82}, {"atom": "F", "depth_Å": -0.68, "off_the_line_by_Å": 1.53, "bonded_to": "1 Si", "its_shortest_bond_Å": 1.59, "Bader_charge_e": -0.83}, {"atom": "F", "depth_Å": -0.51, "off_the_line_by_Å": 1.42, "bonded_to": "1 Si", "its_shortest_bond_Å": 1.58, "Bader_charge_e": -0.82}, {"atom": "Si", "depth_Å": 0.0, "off_the_line_by_Å": 0.1, "bonded_to": "1 Si and 3 F", "its_shortest_bond_Å": 1.58, "Bader_charge_e": 2.36}], "outcome_in_r²SCAN": "The Ar is reflected, and keeps 0.89 eV (3.6% of its energy). Knocked off the top: SiF₂. Once relaxed, atoms of the slab that have moved by over 1 Å: 4 F (the deepest began 0.5 Å beneath the host's top). The furthest move is 3.16 Å. Bonds between its remaining atoms that are broken: 1 Si–Si. New ones: 2 Si–F (1.70 to 1.94 Å).", "the_trajectory_in_r²SCAN": {"fs": 536, "steps": 204, "the_projectile's_greatest_depth_Å": -1.36, "its_closest_approaches_Å": {"F": 1.88, "Si": 1.57}, "falls_to_a_lower_electronic_state": ["0.02 eV at 150 fs"], "what_came_clear": [{"what": "Ar", "through": "the top", "clear_after_fs": 124, "kinetic_energy_far_away_eV": 0.89, "degrees_from_the_normal": 19, "turned_by_degrees": 161, "cost_of_the_rest_of_its_way_when_taken_out_eV": 0.02}, {"what": "SiF₂", "through": "the top", "clear_after_fs": 400, "from_depths_Å": [0.0, -0.7, -0.7], "kinetic_energy_far_away_eV": 1.59, "degrees_from_the_normal": 17, "cost_of_the_rest_of_its_way_when_taken_out_eV": -0.01, "kinetic_energy_of_spinning_and_vibrating_then_eV": 1.13}], "greatest_kinetic_energy_of_one_of_the_slab's_atoms_eV": {"Si": {"in_the_trajectory": 5.46, "from_a_head-on_collision_of_two_free_atoms": 24.24}, "F": {"in_the_trajectory": 3.6, "from_a_head-on_collision_of_two_free_atoms": 21.84}}, "where_the_energy_is_at_the_end_eV": {"the_motion_of_all_that_left": 3.61, "the_motion_of_all_that_stayed": 5.15, "potential_energy": 8.87, "taken_up_by_friction": 7.83, "lost_in_changes_of_electronic_state": 0.02, "lost_by_the_total's_error": -0.49}, "some_steps": {"columns": ["fs", "the projectile's depth, Å", "its kinetic energy, eV", "its nearest atom, Å", "the slab's kinetic energy, eV", "the potential energy, eV"], "rows": [[1.2, -3.75, 25.03, "F 3.39", 0.0, -0.03], [7.1, -3.1, 24.87, "F 2.81", 0.0, 0.13], [13.0, -2.46, 23.28, "F 2.29", 0.03, 1.67], [20.4, -1.75, 13.39, "Si 1.77", 1.67, 9.92], [24.6, -1.48, 4.3, "Si 1.57", 6.52, 14.22], [50.2, -1.62, 0.63, "Si 2.52", 14.14, 10.28], [81.4, -2.19, 0.89, "Si 3.42", 8.36, 15.8], [111.3, -2.79, 0.91, "F 3.92", 7.81, 16.13], [152.5, null, null, null, 7.86, 15.37], [527.3, null, null, null, 5.05, 9.12]]}}, "the_hardest_collision": {"about": "The step with the greatest force on the projectile, before anything had left. Its potential energy counts from the slab at rest and the projectile far away, and is a single point in each method on r²SCAN's structures. ", "fs": 24.6, "depth_Å": -1.48, "nearest_atom": "Si", "distance_Å": 1.57, "r²SCAN_force_eV_per_Å": 41.0, "the_projectile's_kinetic_energy_eV": 4.3, "potential_energy_eV": {"r²SCAN": 14.22, "r²SCAN+rVV10": 14.07, "PBEsol": 13.49, "RPBE": 14.76}, "the_methods'_spread": "1.27 eV, which is 5% of the impact's energy"}, "afterwards": {"about": "The slab was relaxed in r²SCAN to forces of 0.06 eV/Å, which can leave a few tenths of an eV of strain. The lasting energy is that of this slab, and of each atom or group that was taken out, relaxed and at rest, over the untouched slab's and the free projectile's. The other methods' are single points on r²SCAN's structures. One k-point couples the damage to its periodic images, so each method's value includes +0.17 eV, by which a shifted 2×2 mesh changes r²SCAN's on the same structures.", "lasting_energy_eV (negative is downhill)": {"r²SCAN": 4.37, "r²SCAN+rVV10": 4.65, "PBEsol": 4.05, "RPBE": 3.39}, "methods_on_its_sign": "they agree", "starting_places_with_no_like_atom_within_1_Å": "1 Si and 6 F", "the_furthest_moves_of_over_1_Å": ["F from 1.36 -0.40 0.51 to 0.95 -0.27 -2.62", "F from 1.10 -3.08 0.25 to 0.55 -2.22 -0.67", "F from 2.57 -5.02 -0.48 to 1.79 -4.28 0.23", "F from -1.36 -3.75 0.09 to -1.47 -2.92 0.68"]}, "starting_structure": {"about": "36 atoms at and beneath the first contact, relaxed in r²SCAN. All places are in Cartesian Å, with x and y from the aim, and z from the host's top. The line of flight crosses x = y = 0 at z = 0.00.", "cell": [[10.872, 10.872, 0.0], [-10.872, 10.872, 0.0], [0.0, 0.0, 24.7]], "r²SCAN_gap_on_these_k-points_eV": 1.61, "atoms": ["F -1.03 -1.12 0.68", "F -0.48 1.34 0.67", "F 1.99 2.97 0.66", "F -3.46 -2.47 0.66", "F 1.36 -0.40 0.51", "F 4.21 -1.02 0.31", "F -1.23 4.42 0.31", "F 1.10 -3.08 0.25", "F -4.33 2.36 0.24", "F -1.36 -3.75 0.09", "F 4.07 1.69 0.09", "Si -0.09 -0.03 0.00", "F -2.83 0.45 -0.48", "F 2.57 -5.02 -0.48", "Si 2.84 2.44 -0.55", "Si -2.60 -3.00 -0.55", "Si -3.80 1.60 -1.05", "Si 1.63 -3.84 -1.04", "Si -0.93 4.16 -1.23", "Si 4.50 -1.28 -1.22", "F 2.07 1.21 -1.27", "F 0.23 3.04 -1.27", "F -3.36 -4.23 -1.28", "Si -0.37 -0.17 -2.36", "Si 2.84 -2.39 -2.39", "Si -2.60 3.05 -2.40", "Si 0.12 -5.00 -2.39", "Si -2.09 -1.83 -2.50", "Si 3.35 3.60 -2.50", "Si 1.43 -1.03 -3.67", "Si -1.24 1.63 -3.68", "Si -3.90 -0.93 -3.72", "Si -1.21 -3.64 -3.75", "Si 2.82 0.37 -5.00", "Si 0.19 -2.39 -5.13", "Si -2.57 0.37 -5.13"]}, "notes_on_the_results": {"doubts": ["The total energy rose by up to 0.50 eV (2% of the impact's energy)."]}, "run_times": ["r²SCAN relaxation in VASP (184 atoms): 2,564 s on 32 vCPUs (AMD EPYC).", "single points of a free atom or molecule in VASP, in several spin states (r²SCAN), 2 runs (1 to 3 atoms): 32 to 67 s each on 16 vCPUs (AMD EPYC).", "a leg of a r²SCAN trajectory in VASP, 6 runs (185 atoms): 4,229 to 7,406 s each on 32 vCPUs (AMD EPYC, Intel Xeon).", "single points in VASP (r²SCAN, r²SCAN+rVV10, PBEsol, RPBE), 3 runs (181 to 185 atoms): 411 to 629 s each on 32 vCPUs (AMD EPYC).", "single points of a free atom or molecule in VASP, in several spin states (r²SCAN, r²SCAN+rVV10, PBEsol, RPBE), 2 runs (1 to 3 atoms): 54 to 119 s each on 16 vCPUs (AMD EPYC).", "r²SCAN relaxation in VASP, after an impact (181 atoms): 4,520 s on 32 vCPUs (AMD EPYC).", "r²SCAN relaxation in VASP, after an impact (3 atoms): 397 s on 4 vCPUs (AMD EPYC).", "single point in VASP (r²SCAN), 2 runs (181 to 184 atoms): 447 to 901 s each on 32 vCPUs (AMD EPYC, Intel Xeon).", "r²SCAN single point in VASP, with Bader's charges by critic2 (184 atoms): 519 s on 32 vCPUs (AMD EPYC)."]}